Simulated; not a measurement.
{"formula": "LaAu5In", "space_group": "P4/nmm", "property": "plasma frequency and Fermi velocity", "method": {"name": "r²SCAN", "program": "The DFT code and BoltzTraP2 26.3.1", "known_error": "In our tests on 28 metals, its plasma frequencies missed the measured ones by 13% in the median and were mostly too high, most of all in the magnets Fe and FeSn, at 1.7 and 2.6 times the measured."}, "notes": ["BoltzTraP2 interpolated the bands from 1200 irreducible k-points. The sums over the Fermi surface are at 300 K, without spin–orbit coupling. The plasma frequency is Drude's, unscreened. All electrons are taken to have one mean free path λ, which isn't calculated. Correlations that make electrons heavier are left out."], "structure": {"origin_choice": 2, "cell": {"a": 7.234, "c": 5.499}, "sites": [["La", "2c", 0.25, 0.25, 0.2422], ["Au", "2a", 0.75, 0.25, 0], ["Au", "8j", 0.056, 0.056, 0.7479], ["In", "2b", 0.75, 0.25, 0.5]], "relaxed_in": "r²SCAN", "starting_structure": "a guess, made by putting other elements into another crystal's structure, and relaxing or resizing it with learned potentials"}, "values": {"plasma_frequency_eV": 4.62, "rms_fermi_velocity_1e5_m_per_s": 6.21, "resistivity_times_mean_free_path_1e-16_ohm_m2": 15.5, "lowest_plasma_frequency_eV": 4.46, "highest_plasma_frequency_eV": 4.69, "resistivity_times_mean_free_path_along_best_axis_1e-16_ohm_m2": 15.2, "resistivity_times_mean_free_path_along_worst_axis_1e-16_ohm_m2": 16.0}, "ground_state": {"method": "r²SCAN", "program": "dft", "energy_above_hull_meV_per_atom": 0, "magnetic_order": "none"}, "notes_on_the_results": {"notes": ["The plasma frequency is 4.69 eV in the ab plane and 4.46 along c, with a root mean square of 4.62. On their own k-mesh, these sums have 0.43 states per eV and atom at the Fermi level.", "The resistivity times λ is 15.2 × 10⁻¹⁶ Ω m² in the ab plane and 16.0 along c, with a harmonic mean of 15.5."]}, "run_times": {"this_property": ["r²SCAN single point with band energies, 10 runs (14 atoms, 160 k-points): from 15 s (bands at 36 k-points) to 73 s (bands at 476 k-points) on 16 vCPUs (Intel Xeon), summing to 7.5 min.", "BoltzTraP2, band interpolation and Boltzmann transport, 5 runs (14 atoms, 6 bands): from 4 s (36 irreducible k-points) to 15 s (1,200 irreducible k-points) on 4 vCPUs (AMD EPYC), summing to 36 s.", "Together these used 2.0 vCPU-hours."]}}